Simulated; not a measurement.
{"series": "In at the Σ5 (001) twist boundary of fcc metals", "what_changes": "the host", "about": "These values are gathered from the members' own records, and the series may have further members that aren't given here. A pair of members is compared in the methods that have both. The methods disagree on it if two put it in opposite orders, each by more than any stated margin, and it's otherwise too close to tell if one is within that margin. Signs are counted likewise. A percentage is null where the mean size is within the margin. Agreement between methods doesn't show that they're right.", "quantities": [{"quantity": "segregation energy, in eV: the guest's lowest form at the boundary less its lowest in the bulk, so negative where it's bound", "methods_and_checks": ["r²SCAN relaxations, from a learned potential's search, with the other methods as single points on those structures, scaled to their own lattices. They're at 0 K, with one guest in a small periodic cell. In our tests on 14 cases in metals, twice the area moved the lowest segregation energy by 0.04 eV on average (6% of the mean size, and at most 0.20 eV), and the change in the work of separation by 0.05 eV on average (5% of the mean size, and at most 0.39 eV). Harder searches on other potentials found a form over 0.05 eV lower, in the bulk or at the boundary, in none of 40 random cases, and on the faces in 1 of 40. This sort missed its lab check, of segregation energies in metals. Differences between guests' enthalpies in one metal were off by 0.43 eV, or 139% of their measured size. The median of three of our higher-energy boundaries stood for a polycrystal. Ours is the lowest site's energy at 0 K, while a measurement is made hot, and averages over many sites."], "members": [{"member": "Cu", "r²SCAN": -0.71, "PBEsol": -0.72, "RPBE": -0.6}, {"member": "Rh", "r²SCAN": -0.66, "PBEsol": -0.72, "RPBE": -0.64}], "agreement": {"margin": 0.05, "all methods": {"on_each_member's_sign": {"agree": 2, "disagree": 0}, "on_each_pair's_order": {"agree": 0, "disagree": 0, "too_close_to_tell": 1}}, "PBEsol against r²SCAN": {"on_each_member's_sign": {"agree": 2, "disagree": 0}, "on_each_pair's_order": {"agree": 0, "disagree": 0, "too_close_to_tell": 1}, "mean_difference": -0.035, "mean_absolute_difference_as_percent_of_the_mean_size": 5.1, "mean_absolute_difference_in_changes_between_members_as_percent_of_their_mean_size": null}, "RPBE against r²SCAN": {"on_each_member's_sign": {"agree": 2, "disagree": 0}, "on_each_pair's_order": {"agree": 0, "disagree": 0, "too_close_to_tell": 1}, "mean_difference": 0.065, "mean_absolute_difference_as_percent_of_the_mean_size": 9.5, "mean_absolute_difference_in_changes_between_members_as_percent_of_their_mean_size": null}}}, {"quantity": "change in the ideal work of separation, in eV for each guest, when the boundary is parted into two free faces, with the guest in its lowest form on or just under either face", "methods_and_checks": ["r²SCAN relaxations, from a learned potential's search, with the other methods as single points on those structures, scaled to their own lattices. They're at 0 K, with one guest in a small periodic cell. In our tests on 14 cases in metals, twice the area moved the lowest segregation energy by 0.04 eV on average (6% of the mean size, and at most 0.20 eV), and the change in the work of separation by 0.05 eV on average (5% of the mean size, and at most 0.39 eV). Harder searches on other potentials found a form over 0.05 eV lower, in the bulk or at the boundary, in none of 40 random cases, and on the faces in 1 of 40. This sort passed its lab check, of the sign of a guest's effect on cohesion in metals. Most of those measurements are loose, and the size of the change is unchecked."], "members": [{"member": "Cu", "r²SCAN": -0.57, "PBEsol": -0.54, "RPBE": -0.44}, {"member": "Rh", "r²SCAN": -0.79, "PBEsol": -0.86, "RPBE": -0.7}], "agreement": {"margin": 0.05, "all methods": {"on_each_member's_sign": {"agree": 2, "disagree": 0}, "on_each_pair's_order": {"agree": 1, "disagree": 0}}, "PBEsol against r²SCAN": {"on_each_member's_sign": {"agree": 2, "disagree": 0}, "on_each_pair's_order": {"agree": 1, "disagree": 0}, "mean_difference": -0.02, "mean_absolute_difference_as_percent_of_the_mean_size": 7.4, "mean_absolute_difference_in_changes_between_members_as_percent_of_their_mean_size": 45.5}, "RPBE against r²SCAN": {"on_each_member's_sign": {"agree": 2, "disagree": 0}, "on_each_pair's_order": {"agree": 1, "disagree": 0}, "mean_difference": 0.11, "mean_absolute_difference_as_percent_of_the_mean_size": 16.2, "mean_absolute_difference_in_changes_between_members_as_percent_of_their_mean_size": 18.2}}}]}